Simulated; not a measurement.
{"subject": "Diffusion of O as an interstitial along the coincidence interface of tetragonal WSi2(110) with Ti-terminated TiN(111)", "series": ["Interstitials diffusing along the coincidence interface of tetragonal WSi2(110) with Ti-terminated TiN(111), in which the moving element changes", "Diffusion of O as an interstitial along interfaces of WSi2 (C11b), in which the liner or cap changes"], "method": "Plane-wave PAW r²SCAN, at a cutoff of 540 eV, with no spin–orbit coupling, zero-point energy, tunnelling or entropy. The periodic cell has 135 sites and one defect, 9.0 Å from its images. Its size is fixed, as are the atoms at its second interface, 13.6 Å away through the WSi2 and 9.6 Å on the other side. The perfect crystal's cell has 81 sites, and meshes that are about as dense. The perfect crystal's lowest form was also relaxed in r²SCAN in a cell of 432 sites. That changes its lowest energy by -0.09 eV in r²SCAN, -0.08 eV in PBEsol and -0.08 eV in RPBE, and the segregation energies count from there. The perfect crystal's barriers are still the smaller cell's. A learned potential proposed the defect's forms and the hops between them, some of several atoms at once, from 4.5 Å into the WSi2, where heights are negative, to 1.0 Å beyond the interface. The guest wasn't tried on the sites of the TiN or inside that, where it may lie lower. An optimiser of ours then relaxed on r²SCAN's forces the forms that might be lowest, and the forms and saddles of the lowest routes, aiming at 0.03 eV/Å, on 6 k-points and with a Gaussian smearing of 0.25 eV. Those runs had no spin. Hops in which atoms pass from site to site in a ring round the cell, or that take an antisite about half its width from the rest of the defect, were left out. Each relaxed hop was traced from end to end, in steps that move no atom by more than about 1 Å, so a short one may have no points but its ends and its top. No frequencies were calculated. Each energy is a single point on 35 k-points, with a search for lower electronic states, extrapolated from a smearing of 0.15 eV. There the program solves a few k-points and interpolates to the rest, and the search's trials take a coarser mesh. The other methods are such single points on r²SCAN's deciding structures, on 35 k-points, scaled to their own volume of WSi2: PBEsol (510 eV, lengths × 0.9988) and RPBE (510 eV, lengths × 1.011). Lengths, charges and moments are r²SCAN's. A route is a chain of hops that carries O on without end, at least partly along the named direction, and its migration barrier is its highest point over that defect's lowest form. Each migration barrier counts from the lowest state in its own cell, so where the interface binds the mover it can have a higher one than the crystal and still carry more.", "known_errors": "In random cases without a gap, a second search, twice as hard and on another potential, changed the easiest direction's value by 0.03 eV on average (2% of the mean value), and by over 0.1 eV in 4 of 32, and the other direction's by 0.02 eV on average (1% of the mean value), and by over 0.1 eV in 3 of 32. In tests, mostly of metals' grain boundaries, a new search in a cell of about twice the area changed the easiest direction's value by 0.15 eV on average (8% of the mean value), and by over 0.1 eV in 7 of 12, and the other direction's by 0.13 eV on average (6% of the mean value), and by over 0.1 eV in 3 of 11. One ordered boundary or interface at 0 K isn't a real one, which is more disordered and has many routes. In MoSi2 and WSi2 a defect's energy can converge slowly with the cell's size. So a weak binding's sign may differ at a lower coverage. ", "lab_check": "This sort missed its lab check, of activation energies along wires' interfaces. Differences between liners or caps were off by 0.39 eV, or 128% of their measured size. Real liners and caps are often amorphous, and ours are crystals.", "clean_interface": {"method": "r²SCAN", "surface_cells_of_wire_and_partner": [4, 9], "angle_between_their_shortest_lattice_vectors_deg": 0.2, "wire_strain_percent": 0, "partner_principal_strains_percent": [1.2, 0.4], "wire_thickness_A": 13.6, "partner_thickness_A": 9.6, "wire_atoms_in_a_full_layer": 12, "wire_atoms_added_at_the_interface": 0, "wires_outer_layers": [{"atoms": 12, "spacing_from_the_partners_first_layer_A": 2.34}], "pairs_across_the_interface": {"Si-N": {"shortest_A": 3.49}, "Si-Ti": {"shortest_A": 2.46, "within_3.25_A": {"pairs_per_nm2": 19.7, "mean_A": 2.66}}, "W-N": {"shortest_A": 3.62}, "W-Ti": {"shortest_A": 2.55, "within_3.86_A": {"pairs_per_nm2": 26.8, "mean_A": 3.32}}}, "work_of_separation_J_m2": 4.49, "work_of_parting_one_layer_within_the_wire_J_m2": 4.3, "found_by": "learned potentials' searches over translations and the number of the wire's formula units, with the lowest forms relaxed in r²SCAN. The orientation and termination were chosen, and the interface was kept sharp."}, "in_the_perfect_crystal": [{"defect": "O as an interstitial", "searched": {"PET-MAD": {"starts": 30, "forms": 4, "paths": 69}, "r²SCAN": {"forms": 2, "paths": 3}}, "forms": [{"form": "A", "O": {"neighbours_A": {"Si": [1.8, 1.8], "W": [2.04, 2.04]}, "next_atom_beyond_those_A": 2.54, "Voronoi_volume_A3": 8.8, "Bader_charge_e": -1.68}, "over_the_lowest_form_eV": {"r²SCAN": 0.0}}, {"form": "B", "O": {"neighbours_A": {"Si": [1.6, 1.73], "W": [1.98]}, "next_atom_beyond_those_A": 2.5, "Voronoi_volume_A3": 9.4, "Bader_charge_e": -1.73}, "over_the_lowest_form_eV": {"r²SCAN": 0.15}}], "main_hops": [{"hop": 1, "between_forms": ["B", "B"], "atoms_that_move_A": [["O", 0.94]], "O_at_the_top": {"neighbours_A": {"Si": [1.62, 1.93, 1.94], "W": [1.99]}, "next_atom_beyond_those_A": 2.79, "Voronoi_volume_A3": 9.1, "Bader_charge_e": -1.75}, "top_over_its_two_ends_eV": {"r²SCAN": [0.08, 0.08]}, "top_over_the_lowest_form_eV": {"r²SCAN": 0.23}}, {"hop": 2, "between_forms": ["B", "A"], "atoms_that_move_A": [["O", 1.44]], "O_at_the_top": {"neighbours_A": {"Si": [1.7, 1.85, 2.16], "W": [2.01]}, "next_atom_beyond_those_A": 2.52, "Voronoi_volume_A3": 9.2, "Bader_charge_e": -1.7}, "top_over_its_two_ends_eV": {"r²SCAN": [0.8, 0.95]}, "top_over_the_lowest_form_eV": {"r²SCAN": 0.95}}], "lowest_route_in_any_direction": {"hops_in_a_repeat": 3, "repeat_A": 3.21, "highest_hop": 2, "migration_barrier_eV": {"r²SCAN": 0.95, "PBEsol": 0.96, "RPBE": 0.88}}}], "at_the_interface": [{"defect": "O as an interstitial", "searched": {"PET-MAD": {"starts": 139, "forms": 57, "paths": 131}, "r²SCAN": {"forms": 12, "paths": 12, "further_tops_looked_at": 14}}, "forms": [{"form": "A", "O": {"height_A": 0.44, "neighbours_A": {"Ti": [1.94, 1.94, 1.97], "W": [2.02]}, "next_atom_beyond_those_A": 2.46, "Voronoi_volume_A3": 9.5, "Bader_charge_e": -1.29}, "over_the_lowest_form_eV": {"r²SCAN": 0.0}}, {"form": "B", "O": {"height_A": 0.17, "neighbours_A": {"Si": [1.76], "Ti": [2.04, 2.09, 2.1], "W": [2.23]}, "next_atom_beyond_those_A": 2.71, "Voronoi_volume_A3": 9.5, "Bader_charge_e": -1.57}, "over_the_lowest_form_eV": {"r²SCAN": 0.0}}, {"form": "C", "O": {"height_A": 0.42, "neighbours_A": {"Ti": [1.95, 1.95, 1.96], "W": [2.03]}, "next_atom_beyond_those_A": 2.5, "Voronoi_volume_A3": 9.5, "Bader_charge_e": -1.29}, "over_the_lowest_form_eV": {"r²SCAN": 0.08}}, {"form": "D", "O": {"height_A": 0.25, "neighbours_A": {"Si": [1.77], "Ti": [2.0, 2.07, 2.07], "W": [2.23]}, "next_atom_beyond_those_A": 2.74, "Voronoi_volume_A3": 9.4, "Bader_charge_e": -1.55}, "over_the_lowest_form_eV": {"r²SCAN": 0.2}}, {"form": "E", "O": {"height_A": 0.1, "neighbours_A": {"Si": [1.73], "Ti": [2.02, 2.09, 2.1], "W": [2.21], "N": [2.39]}, "next_atom_beyond_those_A": 2.67, "Voronoi_volume_A3": 9.1, "Bader_charge_e": -1.57}, "over_the_lowest_form_eV": {"r²SCAN": 0.32}}, {"form": "F", "O": {"height_A": -0.0, "neighbours_A": {"Si": [1.74], "Ti": [1.93]}, "next_atom_beyond_those_A": 2.19, "Voronoi_volume_A3": 9.6, "Bader_charge_e": -1.54}, "over_the_lowest_form_eV": {"r²SCAN": 1.26}}, {"form": "G", "O": {"height_A": 0.13, "neighbours_A": {"Si": [1.78], "Ti": [1.92, 2.09, 2.16], "W": [2.25]}, "next_atom_beyond_those_A": 2.37, "Voronoi_volume_A3": 9.4, "Bader_charge_e": -1.51}, "over_the_lowest_form_eV": {"r²SCAN": 1.47}}], "main_hops": [{"hop": 1, "between_forms": ["B", "G"], "atoms_that_move_A": [["O", 1.75]], "O_at_the_top": {"height_A": 0.3, "neighbours_A": {"Si": [1.68], "Ti": [1.9, 1.91]}, "next_atom_beyond_those_A": 2.31, "Voronoi_volume_A3": 10.1, "Bader_charge_e": -1.51}, "top_over_its_two_ends_eV": {"r²SCAN": [1.49, 0.02]}, "top_over_the_lowest_form_eV": {"r²SCAN": 1.49}}, {"hop": 2, "between_forms": ["D", "E"], "atoms_that_move_A": [["O", 1.68]], "O_at_the_top": {"height_A": -0.03, "neighbours_A": {"Ti": [1.99, 2.07], "Si": [2.0, 2.01], "W": [2.08]}, "next_atom_beyond_those_A": 2.6, "Voronoi_volume_A3": 9.7, "Bader_charge_e": -1.55}, "top_over_its_two_ends_eV": {"r²SCAN": [1.31, 1.19]}, "top_over_the_lowest_form_eV": {"r²SCAN": 1.51}}, {"hop": 3, "between_forms": ["B", "E"], "atoms_that_move_A": [["O", 1.63]], "O_at_the_top": {"height_A": -0.04, "neighbours_A": {"Si": [1.92, 2.04], "Ti": [2.01, 2.04], "W": [2.1]}, "next_atom_beyond_those_A": 2.59, "Voronoi_volume_A3": 9.6, "Bader_charge_e": -1.58}, "top_over_its_two_ends_eV": {"r²SCAN": [1.54, 1.22]}, "top_over_the_lowest_form_eV": {"r²SCAN": 1.55}}, {"hop": 4, "between_forms": ["F", "A"], "atoms_that_move_A": [["O", 1.59]], "O_at_the_top": {"height_A": 0.08, "neighbours_A": {"Ti": [1.88, 2.06], "Si": [2.02, 2.3], "W": [2.07], "N": [2.5]}, "next_atom_beyond_those_A": 2.79, "Voronoi_volume_A3": 9.8, "Bader_charge_e": -1.44}, "top_over_its_two_ends_eV": {"r²SCAN": [0.51, 1.77]}, "top_over_the_lowest_form_eV": {"r²SCAN": 1.77}}], "lowest_route_along_[-111]": {"hops_in_a_repeat": 10, "repeat_A": {"[-111]": 4.57, "the normal to [-111]": 7.85}, "highest_hop": 4, "migration_barrier_eV": {"r²SCAN": 1.77, "PBEsol": 1.62, "RPBE": 1.55}}, "lowest_route_along_the_normal_to_[-111]": {"hops_in_a_repeat": 10, "repeat_A": {"[-111]": 4.57, "the normal to [-111]": 7.85}, "highest_hop": 4, "migration_barrier_eV": {"r²SCAN": 1.77, "PBEsol": 1.62, "RPBE": 1.55}}}], "result": {"in the perfect crystal": {"migration_barrier_eV": {"r²SCAN": 0.95, "PBEsol": 0.96, "RPBE": 0.88}}, "along [-111]": {"migration_barrier_eV": {"r²SCAN": 1.77, "PBEsol": 1.62, "RPBE": 1.55}}, "along the normal to [-111]": {"migration_barrier_eV": {"r²SCAN": 1.77, "PBEsol": 1.62, "RPBE": 1.55}}, "segregation_energy_eV_negative_if_bound": {"r²SCAN": -4.03, "PBEsol": -3.73, "RPBE": -3.59}, "easiest_top_over_the_lowest_state_in_the_perfect_crystal_eV": {"r²SCAN": -2.26, "PBEsol": -2.11, "RPBE": -2.04}, "easiest_direction_less_the_perfect_crystal_eV": {"r²SCAN": 0.82, "PBEsol": 0.66, "RPBE": 0.67}, "agreement": "The methods agree on the sign. In r²SCAN, PBEsol and RPBE the migration barrier is higher along the interface. They span 0.16 eV, or 20% of the largest.", "with_the_segregation_energy_counted": {"about": "That difference plus the segregation energy is the change in the activation energy of the flux that this defect carries, while it's dilute and in equilibrium with the perfect crystal. A strongly bound one soon fills its sites, and then gains less. Another defect may carry more.", "easiest_direction_less_the_perfect_crystal_eV": {"r²SCAN": -3.21, "PBEsol": -3.07, "RPBE": -2.91}, "agreement": "The methods agree on the sign. In r²SCAN, PBEsol and RPBE that flux has a lower activation energy along the interface. They span 0.30 eV, or 9% of the largest."}, "log10_rates": {"about": "The common logarithm of (kT/h) exp(−E/kT), per second, with that migration barrier as E. The prefactor is assumed, and entropies and correlation are left out, so it may be off by a few powers of ten. It's for a defect that is already there.", "at_100_C": {"easiest direction": {"r²SCAN": -11.0, "PBEsol": -9.0, "RPBE": -8.0, "spread": 3.0}, "perfect crystal": {"r²SCAN": 0.1, "PBEsol": -0.1, "RPBE": 1.0, "spread": 1.1}}, "at_400_C": {"easiest direction": {"r²SCAN": -0.1, "PBEsol": 1.0, "RPBE": 1.5, "spread": 1.6}, "perfect crystal": {"r²SCAN": 6.0, "PBEsol": 6.0, "RPBE": 6.6, "spread": 0.6}}}}, "structures": {"of": "O as an interstitial, at the interface, relaxed in r²SCAN", "cell_A": [[9.0291, 0.0, 0.0], [4.4596, 7.8509, 0.0], [1.1133, 0.648, 23.2139]], "interface_at_z_A": 11.61, "symbols": "W Si Si W Si Si W Si Si W Si Si N N N N N N N N N Ti Ti Ti Ti Ti Ti Ti Ti Ti W Si Si W Si Si W Si Si W Si Si W Si Si W Si Si W Si Si W Si Si W Si Si W Si Si W Si Si W Si Si W Si Si W Si Si W Si Si W Si Si W Si Si W Si Si W Si Si W Si Si Ti Ti Ti Ti Ti Ti Ti Ti Ti N N N N N N N N N Ti Ti Ti Ti Ti Ti Ti Ti Ti N N N N N N N N N Ti Ti Ti Ti Ti Ti Ti Ti Ti O", "lowest_form_A": [[2.15, 1.26, 22.36], [4.37, 2.55, 22.5], [11.16, 3.83, 22.22], [6.65, 1.26, 22.34], [8.94, 2.5, 22.19], [6.61, 3.85, 22.22], [4.37, 5.17, 22.34], [6.58, 6.55, 22.19], [13.4, 7.81, 22.52], [8.89, 5.18, 22.28], [11.2, 6.52, 22.19], [8.84, 7.82, 22.22], [10.4, 6.06, 18.76], [7.42, 0.82, 18.83], [8.9, 3.42, 18.77], [4.37, 6.05, 18.83], [1.39, 0.82, 18.82], [2.88, 3.44, 18.83], [7.36, 6.06, 18.77], [4.41, 0.82, 18.83], [5.9, 3.44, 18.82], [8.89, 5.18, 19.73], [10.36, 7.77, 19.97], [7.42, 2.59, 19.98], [11.87, 5.18, 19.97], [13.38, 7.79, 20.06], [10.4, 2.57, 19.94], [5.91, 5.18, 19.98], [7.37, 7.78, 19.94], [4.42, 2.57, 20.03], [6.65, 6.5, 1.33], [8.89, 7.8, 1.33], [2.15, 1.26, 1.39], [11.14, 6.49, 1.37], [13.43, 7.82, 1.39], [6.68, 1.27, 1.33], [4.43, 2.58, 1.36], [6.67, 3.89, 1.29], [4.4, 5.19, 1.33], [8.93, 2.58, 1.33], [11.18, 3.88, 1.33], [8.9, 5.19, 1.28], [7.8, 4.54, 3.6], [10.04, 5.85, 3.61], [7.77, 7.15, 3.6], [3.28, 4.54, 3.61], [5.54, 5.85, 3.6], [12.28, 7.15, 3.61], [5.57, 0.62, 3.61], [7.82, 1.94, 3.6], [5.55, 3.23, 3.61], [1.06, 0.62, 3.62], [3.32, 1.94, 3.62], [10.05, 3.23, 3.6], [8.95, 2.58, 5.87], [11.21, 3.9, 5.88], [8.91, 5.19, 5.86], [4.44, 2.59, 5.88], [6.69, 3.9, 5.86], [4.41, 5.19, 5.87], [11.18, 6.51, 5.85], [13.44, 7.83, 5.86], [6.69, 1.28, 5.87], [6.66, 6.51, 5.87], [8.92, 7.83, 5.88], [2.19, 1.28, 5.87], [1.09, 0.64, 8.12], [3.33, 1.94, 8.19], [10.08, 3.24, 8.15], [5.59, 0.63, 8.13], [7.83, 1.94, 8.16], [5.56, 3.24, 8.2], [3.3, 4.56, 8.13], [5.56, 5.86, 8.16], [12.32, 7.18, 8.04], [7.8, 4.54, 8.12], [10.08, 5.87, 8.08], [7.79, 7.17, 8.15], [6.68, 6.51, 10.37], [8.9, 7.86, 10.42], [2.13, 1.24, 10.55], [11.19, 6.52, 10.28], [13.41, 7.81, 10.19], [6.76, 1.22, 10.53], [4.46, 2.6, 10.43], [6.73, 3.92, 10.52], [4.39, 5.28, 10.53], [8.96, 2.6, 10.37], [11.23, 3.86, 10.42], [8.94, 5.21, 10.2], [4.38, 2.55, 13.0], [5.85, 5.14, 12.77], [7.38, 7.8, 12.78], [7.35, 2.56, 12.77], [8.75, 5.1, 12.75], [10.34, 7.84, 12.75], [10.42, 2.57, 12.78], [11.92, 5.13, 12.75], [13.4, 7.8, 12.67], [5.9, 1.68, 13.99], [7.33, 4.27, 13.98], [8.85, 6.92, 13.96], [8.9, 1.68, 13.91], [10.38, 4.28, 13.96], [11.9, 6.93, 13.91], [2.86, 1.67, 13.98], [4.37, 4.31, 13.99], [5.85, 6.92, 13.91], [4.38, 0.8, 15.18], [5.9, 3.44, 15.17], [7.35, 6.03, 15.11], [7.4, 0.82, 15.13], [8.87, 3.42, 15.11], [10.37, 6.04, 15.1], [1.39, 0.81, 15.12], [2.86, 3.42, 15.18], [4.36, 6.04, 15.13], [10.39, 7.79, 16.37], [7.4, 2.54, 16.38], [8.88, 5.17, 16.34], [13.38, 7.79, 16.37], [10.4, 2.54, 16.37], [11.9, 5.19, 16.37], [7.34, 7.79, 16.37], [4.38, 2.56, 16.42], [5.86, 5.19, 16.38], [8.88, 6.94, 17.58], [5.9, 1.69, 17.66], [7.37, 4.29, 17.58], [11.88, 6.92, 17.61], [8.92, 1.69, 17.61], [10.42, 4.3, 17.58], [5.87, 6.93, 17.61], [2.9, 1.69, 17.66], [4.38, 4.3, 17.66], [10.34, 6.02, 12.04]], "top_of_the_easiest_route_A": [[2.15, 1.26, 22.36], [4.37, 2.55, 22.5], [11.16, 3.83, 22.22], [6.65, 1.26, 22.34], [8.94, 2.5, 22.19], [6.61, 3.85, 22.22], [4.37, 5.17, 22.34], [6.58, 6.55, 22.19], [13.4, 7.81, 22.52], [8.89, 5.18, 22.28], [11.2, 6.52, 22.19], [8.84, 7.82, 22.22], [10.4, 6.06, 18.76], [7.42, 0.82, 18.83], [8.9, 3.42, 18.77], [4.37, 6.05, 18.83], [1.39, 0.82, 18.82], [2.88, 3.44, 18.83], [7.36, 6.06, 18.77], [4.41, 0.82, 18.83], [5.9, 3.44, 18.82], [8.89, 5.18, 19.73], [10.36, 7.77, 19.97], [7.42, 2.59, 19.98], [11.87, 5.18, 19.97], [13.38, 7.79, 20.06], [10.4, 2.57, 19.94], [5.91, 5.18, 19.98], [7.37, 7.78, 19.94], [4.42, 2.57, 20.03], [6.63, 6.5, 1.33], [8.88, 7.81, 1.33], [2.14, 1.26, 1.38], [11.13, 6.5, 1.37], [13.41, 7.83, 1.39], [6.66, 1.28, 1.32], [4.41, 2.59, 1.36], [6.66, 3.89, 1.29], [4.38, 5.2, 1.33], [8.91, 2.58, 1.33], [11.16, 3.89, 1.33], [8.89, 5.19, 1.28], [7.77, 4.56, 3.6], [10.01, 5.86, 3.6], [7.74, 7.16, 3.6], [3.25, 4.56, 3.61], [5.52, 5.87, 3.6], [12.26, 7.17, 3.61], [5.54, 0.63, 3.61], [7.79, 1.95, 3.6], [5.52, 3.25, 3.61], [1.03, 0.63, 3.62], [3.29, 1.95, 3.62], [10.02, 3.25, 3.6], [8.91, 2.61, 5.86], [11.17, 3.92, 5.88], [8.87, 5.22, 5.85], [4.39, 2.61, 5.88], [6.64, 3.92, 5.86], [4.37, 5.21, 5.87], [11.14, 6.54, 5.85], [13.4, 7.85, 5.86], [6.65, 1.3, 5.88], [6.62, 6.54, 5.87], [8.88, 7.86, 5.89], [2.15, 1.3, 5.86], [1.04, 0.66, 8.11], [3.27, 1.97, 8.2], [10.01, 3.27, 8.11], [5.53, 0.67, 8.15], [7.78, 1.98, 8.15], [5.5, 3.27, 8.2], [3.24, 4.58, 8.14], [5.5, 5.89, 8.15], [12.26, 7.19, 8.06], [7.73, 4.57, 8.09], [10.03, 5.9, 8.09], [7.74, 7.21, 8.15], [6.63, 6.55, 10.37], [8.9, 7.86, 10.52], [2.07, 1.26, 10.57], [11.16, 6.64, 10.26], [13.36, 7.88, 10.17], [6.7, 1.26, 10.53], [4.37, 2.67, 10.44], [6.67, 3.95, 10.52], [4.37, 5.34, 10.53], [8.91, 2.66, 10.35], [11.14, 3.86, 10.36], [8.82, 5.27, 10.16], [4.39, 2.54, 13.0], [5.87, 5.16, 12.77], [7.38, 7.81, 12.77], [7.38, 2.56, 12.76], [8.78, 5.11, 12.71], [10.37, 7.82, 12.79], [10.41, 2.54, 12.82], [12.03, 5.2, 12.85], [13.42, 7.79, 12.66], [5.92, 1.66, 13.96], [7.37, 4.27, 13.95], [8.89, 6.89, 13.9], [8.91, 1.68, 13.91], [10.41, 4.27, 13.97], [11.89, 6.92, 13.91], [2.88, 1.67, 13.99], [4.41, 4.29, 14.0], [5.88, 6.92, 13.92], [4.4, 0.77, 15.17], [5.92, 3.43, 15.16], [7.38, 6.04, 15.09], [7.43, 0.8, 15.13], [8.89, 3.42, 15.11], [10.38, 6.02, 15.1], [1.4, 0.81, 15.12], [2.88, 3.41, 15.19], [4.37, 6.04, 15.16], [10.4, 7.79, 16.37], [7.41, 2.53, 16.38], [8.88, 5.17, 16.34], [13.39, 7.79, 16.38], [10.41, 2.54, 16.38], [11.92, 5.18, 16.38], [7.35, 7.79, 16.37], [4.4, 2.55, 16.42], [5.88, 5.18, 16.38], [8.89, 6.94, 17.58], [5.9, 1.69, 17.66], [7.38, 4.29, 17.58], [11.88, 6.92, 17.62], [8.92, 1.68, 17.61], [10.42, 4.3, 17.58], [5.87, 6.92, 17.6], [2.9, 1.69, 17.66], [4.38, 4.3, 17.67], [10.55, 5.27, 11.68]]}, "run_times": ["search for forms and paths on the learned potential PET-MAD, 2 runs (136 atoms): 57 to 1,510 s each on 16 vCPUs (AMD EPYC, Intel Xeon).", "r²SCAN relaxations of forms, paths and saddles in the DFT code, 41 runs (82 to 136 atoms): 137 to 10,335 s each on 8 vCPUs (AMD EPYC, Intel Xeon).", "search for forms and paths on the learned potential PET-MAD, 23 runs (82 to 136 atoms): 3 to 780 s each on 8 vCPUs (AMD EPYC, Intel Xeon).", "r²SCAN relaxations of forms, paths and saddles in the DFT code (136 atoms): 1,353 s on 32 vCPUs (AMD EPYC).", "r²SCAN single point, with a search for lower electronic states, in the DFT code, 14 runs (135 to 433 atoms): 36 to 78 s each on one H100.", "PBEsol stresses of the perfect crystal, for its lattice, in the DFT code (3 atoms): 22 s on 16 vCPUs (AMD EPYC).", "PBEsol single point, with a search for lower electronic states, in the DFT code, 6 runs (135 to 433 atoms): 22 to 41 s each on one H100.", "RPBE stresses of the perfect crystal, for its lattice, in the DFT code (3 atoms): 25 s on 16 vCPUs (AMD EPYC).", "RPBE single point, with a search for lower electronic states, in the DFT code, 6 runs (135 to 433 atoms): 23 to 44 s each on one H100.", "r²SCAN single point, with a search for lower electronic states, in the DFT code, 6 runs (81 to 82 atoms): 323 to 1,905 s each on 8 vCPUs (AMD EPYC, Intel Xeon).", "PBEsol single point, with a search for lower electronic states, in the DFT code, 4 runs (81 to 82 atoms): 160 to 229 s each on 8 vCPUs (AMD EPYC, Intel Xeon).", "RPBE single point, with a search for lower electronic states, in the DFT code, 4 runs (81 to 82 atoms): 122 to 533 s each on 8 vCPUs (AMD EPYC, Intel Xeon).", "r²SCAN relaxation (82 atoms): 77 s on 8 vCPUs (AMD EPYC).", "r²SCAN relaxation (433 atoms): 20 s on one H100."]}